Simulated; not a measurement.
{"subject": "Diffusion of B along the Σ17 (530)[001] symmetric tilt boundary of W (bcc)", "series": ["Solutes and the host's own atoms diffusing along the Σ17 (530)[001] symmetric tilt boundary of W (bcc), in which the moving element changes", "Diffusion of B along grain boundaries of W (bcc), in which the boundary changes", "Diffusion of B along the Σ17 (530)[001] symmetric tilt boundary of metals, in which the host changes"], "method": "Plane-wave PAW r²SCAN, at a cutoff of 330 eV, with no spin–orbit coupling, zero-point energy, tunnelling or entropy. The periodic cell has 144 sites and one defect, 9.5 Å from its images. Its size is fixed, as are the atoms at its second boundary, 13.3 Å away. The perfect crystal's cell has 128 sites, and meshes that are about as dense. A learned potential proposed the defect's forms and the hops between them, some of several atoms at once, within about 4.5 Å of the boundary. An optimiser of ours then relaxed on r²SCAN's forces the forms that might be lowest, and the forms and saddles of the lowest routes, aiming at 0.03 eV/Å, on 4 k-points and with a Gaussian smearing of 0.25 eV. Those runs had no spin. Hops in which atoms pass from site to site in a ring round the cell were left out. Each relaxed hop was traced from end to end, in steps that move no atom by more than about 1 Å, so a short one may have no points but its ends and its top. No frequencies were calculated. Each energy is a single point on 25 k-points, with a search for lower electronic states, extrapolated from a smearing of 0.15 eV. There the program solves a few k-points and interpolates to the rest, and the search's trials take a coarser mesh. The other methods are such single points on r²SCAN's deciding structures, on 25 k-points, scaled to their own volume of W: PBEsol (330 eV, lengths × 0.9952) and RPBE (330 eV, lengths × 1.0091). Lengths, charges and moments are r²SCAN's. A route is a chain of hops that carries B on without end, at least partly along the named direction, and its migration barrier is its highest point over that defect's lowest form. Each activation energy counts from the lowest state in its own cell, so where the boundary binds the mover it can have a higher one than the crystal and still carry more. An activation energy adds the cost of forming that defect from the lowest state of B in the same cell, with the host's atoms taken from or given to the perfect crystal. B was made to travel only as an interstitial.", "known_errors": "In random cases without a gap, a second search, twice as hard and on another potential, changed the easiest direction's value by 0.03 eV on average (2% of the mean value), and by over 0.1 eV in 4 of 32, and the other direction's by 0.02 eV on average (1% of the mean value), and by over 0.1 eV in 3 of 32. In tests, mostly of metals' grain boundaries, a new search in a cell of about twice the area changed the easiest direction's value by 0.15 eV on average (8% of the mean value), and by over 0.1 eV in 7 of 12, and the other direction's by 0.13 eV on average (6% of the mean value), and by over 0.1 eV in 3 of 11. One ordered boundary or interface at 0 K isn't a real one, which is more disordered and has many routes.", "lab_check": "This sort missed its lab check, of activation energies in metals. Differences between guests in one metal were off by 0.41 eV, or 148% of their measured size. Differences between metals' self-diffusion were off by 0.50 eV, or 54% of their measured size. Most guests' measurements are of the triple product, which includes segregation, and were compared with the route's top over the guest in the perfect crystal. The median of three of our higher-energy boundaries stood for a polycrystal. Each was taken in its easiest direction, though a real polycrystal needs the harder ones too.", "clean_boundary": {"method": "r²SCAN", "crystal": "bcc", "sigma": 17, "disorientation_deg": 28.07, "energy_J_m2": 2.791, "excess_volume_A": 0.29, "work_of_separation_J_m2": 5.08, "roomiest_hole_radius_A": 2.07, "roomiest_hole_radius_in_the_bulk_A": 1.77, "repeat_in_coincidence_cells": 1, "found_by": "A search of 1,990 trials on interatomic potentials, ranked by the learned PET-MAD, varied the grains' slide, the boundary's number of atoms and its repeat, at the crystal's composition. r²SCAN relaxed the lowest candidates, and this is the lowest of those that ended soundly, or the simplest that ties with it. Another form lies within 3% of its energy."}, "in_the_perfect_crystal": [{"defect": "B on a site", "searched": {"PET-MAD": {"starts": 5, "forms": 1}, "r²SCAN": {"forms": 1}}, "forms": [{"form": "A", "B": {"neighbours_A": {"W": [2.35, 2.35, 2.35, 2.35, 2.43]}, "next_atom_beyond_those_A": 3.24, "Voronoi_volume_A3": 14.9, "from_the_nearest_W_site_A": 0.78, "Bader_charge_e": -0.78}, "over_the_lowest_form_eV": {"r²SCAN": 0.0}}], "lowest_form_over_the_lowest_state_of_B_here_eV": {"r²SCAN": 0.6, "PBEsol": 0.4, "RPBE": 0.55}}, {"defect": "B as an interstitial", "searched": {"PET-MAD": {"starts": 18, "forms": 1, "paths": 9}, "r²SCAN": {"forms": 1, "paths": 1}}, "forms": [{"form": "A", "B": {"neighbours_A": {"W": [1.97, 1.97, 2.21, 2.21, 2.21, 2.21]}, "next_atom_beyond_those_A": 3.55, "Voronoi_volume_A3": 9.6, "Bader_charge_e": -1.28}, "over_the_lowest_form_eV": {"r²SCAN": 0.0}}], "lowest_form_over_the_lowest_state_of_B_here_eV": {"r²SCAN": 0.0, "PBEsol": 0.0, "RPBE": 0.0}, "main_hops": [{"hop": 1, "between_forms": ["A", "A"], "atoms_that_move_A": [["B", 1.58]], "B_at_the_top": {"neighbours_A": {"W": [2.03, 2.03, 2.03, 2.03]}, "next_atom_beyond_those_A": 2.79, "Voronoi_volume_A3": 10.5, "Bader_charge_e": -0.98}, "top_over_its_two_ends_eV": {"r²SCAN": [1.7, 1.7]}, "top_over_the_lowest_form_eV": {"r²SCAN": 1.7}}], "lowest_route_in_any_direction": {"hops_in_a_repeat": 2, "repeat_A": 3.17, "highest_hop": 1, "migration_barrier_eV": {"r²SCAN": 1.7, "PBEsol": 1.6, "RPBE": 1.57}}}], "at_the_boundary": [{"defect": "B on a site", "searched": {"PET-MAD": {"starts": 24, "forms": 11}, "r²SCAN": {"forms": 2}}, "forms": [{"form": "A", "B": {"height_A": 0.56, "neighbours_A": {"W": [2.21, 2.23, 2.33, 2.34, 2.4, 2.45]}, "next_atom_beyond_those_A": 3.1, "Voronoi_volume_A3": 13.8, "from_the_nearest_W_site_A": 1.48, "Bader_charge_e": -1.0}, "over_the_lowest_form_eV": {"r²SCAN": 0.0}}], "lowest_form_over_the_lowest_state_of_B_here_eV": {"r²SCAN": 1.77, "PBEsol": 1.77, "RPBE": 1.62}}, {"defect": "B as an interstitial", "searched": {"PET-MAD": {"starts": 117, "forms": 25, "paths": 314}, "r²SCAN": {"forms": 4, "paths": 7, "further_tops_looked_at": 24}}, "forms": [{"form": "A", "B": {"height_A": 0.53, "neighbours_A": {"W": [2.21, 2.24, 2.25, 2.26, 2.42, 2.46, 2.59, 2.62]}, "next_atom_beyond_those_A": 3.4, "Voronoi_volume_A3": 11.3, "Bader_charge_e": -1.12}, "over_the_lowest_form_eV": {"r²SCAN": 0.0}}, {"form": "B", "B": {"height_A": 0.55, "neighbours_A": {"W": [2.08, 2.13, 2.14, 2.16, 2.29, 2.4]}, "next_atom_beyond_those_A": 3.21, "Voronoi_volume_A3": 11.1, "Bader_charge_e": -1.19}, "over_the_lowest_form_eV": {"r²SCAN": 1.74}}], "lowest_form_over_the_lowest_state_of_B_here_eV": {"r²SCAN": 0.0, "PBEsol": 0.0, "RPBE": 0.0}, "main_hops": [{"hop": 1, "between_forms": ["A", "B"], "atoms_that_move_A": [["B", 1.9]], "B_at_the_top": {"height_A": 0.57, "neighbours_A": {"W": [2.08, 2.19, 2.2, 2.21, 2.26]}, "next_atom_beyond_those_A": 2.75, "Voronoi_volume_A3": 11.8, "Bader_charge_e": -1.0}, "top_over_its_two_ends_eV": {"r²SCAN": [1.82, 0.08]}, "top_over_the_lowest_form_eV": {"r²SCAN": 1.82}}, {"hop": 2, "between_forms": ["A", "B"], "atoms_that_move_A": [["B", 3.2]], "B_at_the_top": {"height_A": 0.51, "neighbours_A": {"W": [2.06, 2.08, 2.12, 2.15, 2.39, 2.56]}, "next_atom_beyond_those_A": 3.19, "Voronoi_volume_A3": 11.4, "Bader_charge_e": -1.02}, "top_over_its_two_ends_eV": {"r²SCAN": [2.84, 1.1]}, "top_over_the_lowest_form_eV": {"r²SCAN": 2.84}}, {"hop": 3, "between_forms": ["B", "A"], "atoms_that_move_A": [["B", 3.01]], "B_at_the_top": {"height_A": 0.02, "neighbours_A": {"W": [2.09, 2.14, 2.17, 2.21, 2.34]}, "next_atom_beyond_those_A": 2.64, "Voronoi_volume_A3": 11.0, "Bader_charge_e": -1.07}, "top_over_its_two_ends_eV": {"r²SCAN": [1.29, 3.03]}, "top_over_the_lowest_form_eV": {"r²SCAN": 3.03}}], "lowest_route_along_[001]": {"hops_in_a_repeat": 2, "repeat_A": {"[001]": 3.17, "[3-50]": 0.0}, "highest_hop": 2, "migration_barrier_eV": {"r²SCAN": 2.84, "PBEsol": 2.77, "RPBE": 2.55}}, "lowest_route_along_[3-50]": {"hops_in_a_repeat": 4, "repeat_A": {"[001]": 4.75, "[3-50]": 9.24}, "highest_hop": 3, "migration_barrier_eV": {"r²SCAN": 3.03, "PBEsol": 2.89, "RPBE": 2.68}}}], "result": {"in the perfect crystal": {"carried_in_r²SCAN_by": "B as an interstitial", "activation_energy_eV": {"r²SCAN": 1.7, "PBEsol": 1.6, "RPBE": 1.57}}, "along [001]": {"carried_in_r²SCAN_by": "B as an interstitial", "activation_energy_eV": {"r²SCAN": 2.84, "PBEsol": 2.77, "RPBE": 2.55}}, "along [3-50]": {"carried_in_r²SCAN_by": "B as an interstitial", "activation_energy_eV": {"r²SCAN": 3.03, "PBEsol": 2.89, "RPBE": 2.68}}, "segregation_energy_eV_negative_if_bound": {"r²SCAN": -3.97, "PBEsol": -3.86, "RPBE": -3.6}, "easiest_top_over_the_lowest_state_in_the_perfect_crystal_eV": {"r²SCAN": -1.13, "PBEsol": -1.08, "RPBE": -1.05}, "easiest_direction_less_the_perfect_crystal_eV": {"r²SCAN": 1.15, "PBEsol": 1.17, "RPBE": 0.99}, "agreement": "The methods agree on the sign. In r²SCAN, PBEsol and RPBE the activation energy is higher along the boundary. They span 0.18 eV, or 15% of the largest.", "with_the_segregation_energy_counted": {"about": "That difference plus the segregation energy is the change in the activation energy of the flux of B, while it's dilute and in equilibrium with the perfect crystal. A strongly bound one soon fills its sites, and then gains less.", "easiest_direction_less_the_perfect_crystal_eV": {"r²SCAN": -2.82, "PBEsol": -2.69, "RPBE": -2.62}, "agreement": "The methods agree on the sign. In r²SCAN, PBEsol and RPBE that flux has a lower activation energy along the boundary. They span 0.20 eV, or 7% of the largest."}, "log10_rates": {"about": "The common logarithm of (kT/h) exp(−E/kT), per second, with that activation energy as E. The prefactor is assumed, and entropies and correlation are left out, so it may be off by a few powers of ten.", "at_100_C": {"easiest direction": {"r²SCAN": -25.5, "PBEsol": -24.5, "RPBE": -21.5, "spread": 4.0}, "perfect crystal": {"r²SCAN": -10.1, "PBEsol": -8.7, "RPBE": -8.3, "spread": 1.8}}, "at_400_C": {"easiest direction": {"r²SCAN": -8.1, "PBEsol": -7.6, "RPBE": -5.9, "spread": 2.2}, "perfect crystal": {"r²SCAN": 0.4, "PBEsol": 1.2, "RPBE": 1.4, "spread": 1.0}}}}, "structures": {"of": "B as an interstitial, at the boundary, relaxed in r²SCAN", "cell_A": [[9.507, 0.0, 0.0], [4.7535, 9.2391, 0.0], [0.0, 0.0, 26.6667]], "boundary_at_z_A": 13.33, "symbols": "W W W W W W W W W W W W W W W W W W W W W W W W W W W W W W W W W W W W W W W W W W W W W W W W W W W W W W W W W W W W W W W W W W W W W W W W W W W W W W W W W W W W W W W W W W W W W W W W W W W W W W W W W W W W W W W W W W W W W W W W W W W W W W W W W W W W W W W W W W W W W W W W B", "lowest_form_A": [[2.26, 0.27, 0.55], [0.64, 2.5, 0.75], [1.83, 4.76, 1.62], [0.3, 6.93, 1.96], [2.68, 2.31, 24.7], [1.04, 0.14, 25.05], [1.43, 7.12, 25.92], [-0.11, 4.89, 26.12], [5.43, 0.27, 0.55], [3.81, 2.5, 0.75], [5.0, 4.76, 1.62], [3.47, 6.93, 1.96], [5.85, 2.31, 24.7], [4.21, 0.14, 25.05], [4.6, 7.12, 25.92], [3.06, 4.89, 26.12], [8.6, 0.27, 0.55], [6.98, 2.5, 0.75], [8.17, 4.76, 1.62], [6.64, 6.93, 1.96], [9.02, 2.31, 24.7], [7.38, 0.14, 25.05], [7.77, 7.12, 25.92], [6.23, 4.89, 26.12], [-1.1, 9.1, 2.65], [2.05, 2.07, 3.1], [0.38, 4.22, 3.7], [1.97, 6.42, 4.22], [0.42, 8.59, 4.77], [0.42, 1.53, 5.3], [1.99, 3.7, 5.85], [0.41, 5.89, 6.38], [-1.16, 8.05, 6.94], [2.02, 1.0, 7.46], [0.42, 3.17, 8.02], [2.0, 5.35, 8.55], [0.44, 7.52, 9.12], [0.46, 0.47, 9.64], [1.98, 2.63, 10.18], [0.38, 4.84, 10.69], [-1.09, 6.98, 11.36], [0.56, 9.18, 11.74], [0.38, 2.14, 12.51], [1.81, 4.36, 12.76], [-0.77, 8.84, 13.88], [0.86, 6.68, 13.93], [-0.28, 4.43, 14.97], [1.17, 2.26, 15.42], [2.61, 0.06, 16.0], [-0.5, 7.12, 16.42], [1.17, 5.0, 17.06], [-0.44, 2.78, 17.58], [1.12, 0.62, 18.13], [1.13, 7.7, 18.65], [-0.43, 5.53, 19.2], [1.15, 3.36, 19.73], [2.73, 1.19, 20.3], [-0.43, 8.25, 20.81], [1.17, 6.09, 21.37], [-0.41, 3.91, 21.9], [1.14, 1.75, 22.45], [1.14, 8.8, 22.98], [-0.36, 6.66, 23.57], [1.25, 4.46, 24.02], [2.07, 9.1, 2.65], [5.22, 2.07, 3.09], [3.55, 4.22, 3.7], [5.14, 6.42, 4.22], [3.59, 8.59, 4.77], [3.59, 1.53, 5.3], [5.17, 3.7, 5.85], [3.58, 5.88, 6.38], [2.01, 8.06, 6.95], [5.18, 0.99, 7.46], [3.59, 3.17, 8.01], [5.18, 5.35, 8.55], [3.62, 7.53, 9.11], [3.62, 0.46, 9.62], [5.17, 2.63, 10.16], [3.55, 4.86, 10.67], [2.09, 6.99, 11.36], [3.73, 9.17, 11.75], [3.57, 2.17, 12.3], [4.97, 4.36, 12.76], [2.4, 8.98, 13.88], [4.01, 6.66, 14.04], [2.89, 4.43, 14.99], [4.34, 2.22, 15.25], [5.78, 0.07, 15.99], [2.66, 7.12, 16.42], [4.34, 4.98, 17.04], [2.75, 2.78, 17.57], [4.29, 0.63, 18.11], [4.3, 7.69, 18.65], [2.74, 5.53, 19.2], [4.33, 3.35, 19.72], [5.9, 1.19, 20.29], [2.74, 8.25, 20.81], [4.34, 6.09, 21.37], [2.76, 3.91, 21.9], [4.31, 1.75, 22.45], [4.31, 8.8, 22.98], [2.81, 6.66, 23.57], [4.42, 4.46, 24.02], [5.24, 9.1, 2.65], [8.38, 2.07, 3.1], [6.72, 4.22, 3.7], [8.31, 6.42, 4.22], [6.76, 8.59, 4.77], [6.76, 1.53, 5.29], [8.33, 3.7, 5.85], [6.75, 5.89, 6.38], [5.18, 8.06, 6.95], [8.36, 1.0, 7.46], [6.76, 3.17, 8.02], [8.34, 5.35, 8.55], [6.78, 7.53, 9.12], [6.79, 0.47, 9.64], [8.33, 2.62, 10.21], [6.72, 4.85, 10.68], [5.25, 6.98, 11.35], [6.9, 9.18, 11.76], [6.65, 2.15, 12.47], [8.14, 4.32, 12.75], [5.55, 8.82, 13.89], [7.2, 6.64, 14.02], [6.06, 4.39, 14.98], [7.58, 2.24, 15.29], [8.96, 0.07, 16.01], [5.84, 7.11, 16.44], [7.51, 4.99, 17.04], [5.91, 2.77, 17.55], [7.46, 0.63, 18.11], [7.47, 7.7, 18.64], [5.91, 5.53, 19.2], [7.49, 3.35, 19.72], [9.07, 1.19, 20.3], [5.9, 8.25, 20.82], [7.5, 6.09, 21.37], [5.93, 3.91, 21.9], [7.48, 1.75, 22.45], [7.48, 8.8, 22.98], [5.98, 6.66, 23.57], [7.59, 4.46, 24.02], [2.37, 1.19, 13.87]], "top_of_the_easiest_route_A": [[2.26, 0.27, 0.55], [0.64, 2.5, 0.75], [1.83, 4.76, 1.62], [0.3, 6.93, 1.96], [2.68, 2.31, 24.7], [1.04, 0.14, 25.05], [1.43, 7.12, 25.92], [-0.11, 4.89, 26.12], [5.43, 0.27, 0.55], [3.81, 2.5, 0.75], [5.0, 4.76, 1.62], [3.47, 6.93, 1.96], [5.85, 2.31, 24.7], [4.21, 0.14, 25.05], [4.6, 7.12, 25.92], [3.06, 4.89, 26.12], [8.6, 0.27, 0.55], [6.98, 2.5, 0.75], [8.17, 4.76, 1.62], [6.64, 6.93, 1.96], [9.02, 2.31, 24.7], [7.38, 0.14, 25.05], [7.77, 7.12, 25.92], [6.23, 4.89, 26.12], [-1.1, 9.1, 2.64], [2.05, 2.06, 3.09], [0.38, 4.21, 3.69], [1.98, 6.42, 4.2], [0.43, 8.58, 4.76], [0.43, 1.52, 5.28], [2.0, 3.69, 5.84], [0.42, 5.88, 6.36], [-1.15, 8.05, 6.93], [2.03, 0.99, 7.45], [0.43, 3.15, 7.99], [2.02, 5.35, 8.5], [0.45, 7.51, 9.09], [0.46, 0.45, 9.6], [2.01, 2.64, 10.17], [0.38, 4.81, 10.57], [-1.06, 6.96, 11.36], [0.56, 9.18, 11.74], [0.39, 2.02, 12.31], [1.9, 4.69, 12.58], [-0.77, 8.94, 13.88], [0.91, 6.78, 14.13], [-0.37, 4.56, 15.12], [1.13, 2.12, 15.48], [2.64, 0.05, 16.01], [-0.51, 7.16, 16.47], [1.17, 5.0, 17.1], [-0.45, 2.8, 17.61], [1.12, 0.62, 18.15], [1.13, 7.7, 18.66], [-0.44, 5.55, 19.23], [1.15, 3.36, 19.74], [2.72, 1.2, 20.3], [-0.44, 8.26, 20.82], [1.16, 6.1, 21.38], [-0.41, 3.92, 21.91], [1.14, 1.76, 22.46], [1.14, 8.8, 22.98], [-0.36, 6.66, 23.58], [1.25, 4.46, 24.02], [2.07, 9.1, 2.64], [5.22, 2.06, 3.09], [3.55, 4.21, 3.69], [5.15, 6.42, 4.2], [3.6, 8.58, 4.76], [3.6, 1.52, 5.28], [5.17, 3.69, 5.84], [3.6, 5.88, 6.36], [2.02, 8.05, 6.93], [5.19, 0.99, 7.45], [3.61, 3.16, 7.99], [5.21, 5.34, 8.53], [3.63, 7.52, 9.07], [3.63, 0.46, 9.62], [5.17, 2.62, 10.19], [3.61, 4.84, 10.58], [2.11, 7.03, 11.31], [3.72, 9.13, 11.72], [3.49, 2.14, 12.45], [4.95, 4.36, 12.74], [2.41, 8.98, 13.89], [4.06, 6.68, 14.1], [2.8, 4.39, 14.92], [4.38, 2.27, 15.28], [5.8, 0.11, 16.01], [2.66, 7.14, 16.45], [4.31, 4.99, 17.03], [2.74, 2.79, 17.58], [4.29, 0.64, 18.13], [4.29, 7.7, 18.66], [2.73, 5.54, 19.22], [4.32, 3.36, 19.73], [5.89, 1.2, 20.31], [2.73, 8.26, 20.83], [4.33, 6.1, 21.38], [2.76, 3.92, 21.9], [4.31, 1.76, 22.46], [4.31, 8.8, 22.98], [2.81, 6.66, 23.58], [4.42, 4.46, 24.02], [5.24, 9.1, 2.64], [8.39, 2.06, 3.09], [6.72, 4.21, 3.69], [8.31, 6.42, 4.2], [6.77, 8.58, 4.76], [6.77, 1.52, 5.29], [8.34, 3.69, 5.84], [6.76, 5.88, 6.36], [5.19, 8.05, 6.93], [8.36, 0.99, 7.45], [6.77, 3.16, 8.01], [8.34, 5.34, 8.52], [6.8, 7.51, 9.11], [6.8, 0.46, 9.62], [8.32, 2.61, 10.17], [6.76, 4.83, 10.71], [5.28, 6.97, 11.34], [6.91, 9.14, 11.74], [6.65, 2.18, 12.51], [8.25, 4.28, 12.81], [5.56, 8.93, 13.88], [7.21, 6.69, 13.9], [6.02, 4.45, 14.98], [7.52, 2.26, 15.34], [8.94, 0.08, 16.02], [5.82, 7.13, 16.44], [7.46, 5.01, 17.09], [5.9, 2.8, 17.57], [7.46, 0.64, 18.14], [7.46, 7.7, 18.67], [5.88, 5.54, 19.21], [7.48, 3.36, 19.74], [9.06, 1.19, 20.31], [5.9, 8.25, 20.83], [7.5, 6.1, 21.39], [5.92, 3.92, 21.9], [7.48, 1.76, 22.46], [7.48, 8.8, 22.98], [5.98, 6.66, 23.58], [7.59, 4.46, 24.02], [0.91, 3.39, 13.84]]}, "run_times": ["search for forms and paths on the learned potential PET-MAD, 18 runs (128 to 145 atoms): 1 to 1,216 s each on 8 vCPUs (AMD EPYC, AMD EPYC 9755, Intel Xeon).", "search for forms and paths on the learned potential PET-MAD, 3 runs (145 atoms): 51 to 1,333 s each on 16 vCPUs (AMD EPYC, AMD EPYC 9755, Intel Xeon).", "force constants on the learned potential PET-MAD, from which DFT's optimiser starts, 9 runs (144 to 145 atoms): 42 to 105 s each on 8 vCPUs (AMD EPYC, AMD EPYC 9755, Intel Xeon).", "r²SCAN relaxations of forms, paths and saddles in the DFT code, 13 runs (144 to 145 atoms): 16 to 132 s each on one H100.", "r²SCAN single point, with a search for lower electronic states, in the DFT code, 8 runs (128 to 145 atoms): 28 to 45 s each on one H100.", "PBEsol stresses of the perfect crystal, for its lattice, in the DFT code (1 atoms): 4 s on 16 vCPUs (AMD EPYC).", "PBEsol single point, with a search for lower electronic states, in the DFT code, 5 runs (129 to 145 atoms): 17 to 33 s each on one H100.", "RPBE stresses of the perfect crystal, for its lattice, in the DFT code (1 atoms): 5 s on 16 vCPUs (AMD EPYC).", "RPBE single point, with a search for lower electronic states, in the DFT code, 5 runs (128 to 145 atoms): 14 to 28 s each on one H100.", "r²SCAN single point, with a search for lower electronic states, in the DFT code, 2 runs (128 to 144 atoms): 241 to 3,100 s each on 16 vCPUs (AMD EPYC, Intel Xeon).", "PBEsol single point, with a search for lower electronic states, in the DFT code, 2 runs (128 to 144 atoms): 88 to 591 s each on 16 vCPUs (AMD EPYC, Intel Xeon).", "RPBE single point, with a search for lower electronic states, in the DFT code, 2 runs (128 to 144 atoms): 81 to 517 s each on 16 vCPUs (AMD EPYC, Intel Xeon).", "r²SCAN relaxations of forms, paths and saddles in the DFT code, 3 runs (128 to 129 atoms): 159 to 241 s each on 8 vCPUs (AMD EPYC).", "PBEsol single point, with a search for lower electronic states, in the DFT code, 2 runs (128 to 129 atoms): 14 to 16 s each on one H200.", "r²SCAN single point, with a search for lower electronic states, in the DFT code (129 atoms): 30 s on one H200.", "RPBE single point, with a search for lower electronic states, in the DFT code, 2 runs (129 atoms): 15 to 21 s each on one H200."]}